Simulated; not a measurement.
{"series": "Crystals of Hf and I", "what_changes": "the composition, and with it the structure", "about": "These values are gathered from the members' own records, and the series may have further members that aren't given here. A pair of members is compared in the methods that have both. The methods disagree on it if two put it in opposite orders, each by more than any stated margin, and it's otherwise too close to tell if one is within that margin. Signs are counted likewise. A percentage is null where the mean size is within the margin. Agreement between methods doesn't show that they're right.", "quantities": [{"quantity": "the static energy of formation from the elements, in eV an atom", "methods_and_checks": ["Plane-wave PAW DFT, with no Hubbard U or spin–orbit coupling. rev-vdW-DF2 made the structures, and the other functionals are single points on those. Each energy had a search for lower electronic states, and is extrapolated to no smearing. optB88-vdW is close kin to rev-vdW-DF2, so their agreement shows little, and RPBE has no dispersion, which leaves layered and molecular crystals strained or unbound. I is counted from the free molecule. This sort of solid hasn't been checked against measurements here."], "members": [{"member": "HfI3 in P6_3/mcm (193)", "rev-vdW-DF2": -1.163, "r²SCAN+rVV10": -1.303, "optB88-vdW": -1.234, "RPBE": -0.862}, {"member": "HfI4 in C2/c (15)", "rev-vdW-DF2": -1.213, "r²SCAN+rVV10": -1.344, "optB88-vdW": -1.292, "RPBE": -0.913}], "agreement": {"margin": 0.01, "all methods": {"on_each_member's_sign": {"agree": 2, "disagree": 0}, "on_each_pair's_order": {"agree": 1, "disagree": 0}}, "r²SCAN+rVV10 against rev-vdW-DF2": {"on_each_member's_sign": {"agree": 2, "disagree": 0}, "on_each_pair's_order": {"agree": 1, "disagree": 0}, "mean_difference": -0.135, "mean_absolute_difference_as_percent_of_the_mean_size": 11.4, "mean_absolute_difference_in_changes_between_members_as_percent_of_their_mean_size": 18.0}, "optB88-vdW against rev-vdW-DF2": {"on_each_member's_sign": {"agree": 2, "disagree": 0}, "on_each_pair's_order": {"agree": 1, "disagree": 0}, "mean_difference": -0.075, "mean_absolute_difference_as_percent_of_the_mean_size": 6.3, "mean_absolute_difference_in_changes_between_members_as_percent_of_their_mean_size": 16.0}, "RPBE against rev-vdW-DF2": {"on_each_member's_sign": {"agree": 2, "disagree": 0}, "on_each_pair's_order": {"agree": 1, "disagree": 0}, "mean_difference": 0.301, "mean_absolute_difference_as_percent_of_the_mean_size": 25.3, "mean_absolute_difference_in_changes_between_members_as_percent_of_their_mean_size": 2.0}}}]}